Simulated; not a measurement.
{"series": "Paramagnetic pairs with Si on a site of Ga in crystalline InGaZnO₄, with Ga and Zn ordered in rows, at the charge 0", "what_changes": "its partner (a small v is a vacancy)", "about": "These values are gathered from the members' own records, and the series may have further members that aren't given here. A pair of members is compared in the methods that have both. The methods disagree on it if two put it in opposite orders, each by more than any stated margin, and it's otherwise too close to tell if one is within that margin. Signs are counted likewise. A percentage is null where the mean size is within the margin. Agreement between methods doesn't show that they're right.", "quantities": [{"quantity": "the principal hyperfine coupling of ⁶⁹Ga, for the shell and along the axis where it's largest in HSE06, in MHz", "methods_and_checks": ["These are calculated by DFT in VASP, in HSE06, a dielectric-dependent PBE0, r²SCAN and PBEsol, all at HSE06's static structure, with no spin–orbit coupling. Even in the hybrids, a small isotropic part can be off by tens of per cent or more for that reason, as each record's tests on radicals show. Each cell has one k-point. For the same spin density a coupling goes as 1/S. Against measured couplings, HSE06's median error in size was 7% for nuclei other than transition-metal guests' own, which passed our check, and 39% for those, which missed it: d³ and d⁵ ions were too small, and the d⁷ and d⁸ ions of Co, Ni and Cu too large."], "members": [{"member": "O_i, S = 1/2", "note": "never the lowest charge", "HSE06": -48.5, "DD-PBE0": -48.1, "r²SCAN": -51.7, "PBEsol": -41.4}, {"member": "v_Zn, S = 1/2", "note": "never the lowest charge", "HSE06": -100.0, "DD-PBE0": -99.3, "r²SCAN": -101.0, "PBEsol": -89.5}], "agreement": {"margin": 1.0, "all methods": {"on_each_member's_sign": {"agree": 2, "disagree": 0}, "on_each_pair's_order": {"agree": 1, "disagree": 0}}, "DD-PBE0 against HSE06": {"on_each_member's_sign": {"agree": 2, "disagree": 0}, "on_each_pair's_order": {"agree": 1, "disagree": 0}, "mean_difference": 0.55, "mean_absolute_difference_as_percent_of_the_mean_size": 0.7, "mean_absolute_difference_in_changes_between_members_as_percent_of_their_mean_size": 0.6}, "r²SCAN against HSE06": {"on_each_member's_sign": {"agree": 2, "disagree": 0}, "on_each_pair's_order": {"agree": 1, "disagree": 0}, "mean_difference": -2.1, "mean_absolute_difference_as_percent_of_the_mean_size": 2.8, "mean_absolute_difference_in_changes_between_members_as_percent_of_their_mean_size": 4.3}, "PBEsol against HSE06": {"on_each_member's_sign": {"agree": 2, "disagree": 0}, "on_each_pair's_order": {"agree": 1, "disagree": 0}, "mean_difference": 8.8, "mean_absolute_difference_as_percent_of_the_mean_size": 11.9, "mean_absolute_difference_in_changes_between_members_as_percent_of_their_mean_size": 6.6}}}, {"quantity": "the principal hyperfine coupling of ¹¹⁵In, for the shell and along the axis where it's largest in HSE06, in MHz", "methods_and_checks": ["These are calculated by DFT in VASP, in HSE06, a dielectric-dependent PBE0, r²SCAN and PBEsol, all at HSE06's static structure, with no spin–orbit coupling. Even in the hybrids, a small isotropic part can be off by tens of per cent or more for that reason, as each record's tests on radicals show. Each cell has one k-point. For the same spin density a coupling goes as 1/S. Against measured couplings, HSE06's median error in size was 7% for nuclei other than transition-metal guests' own, which passed our check, and 39% for those, which missed it: d³ and d⁵ ions were too small, and the d⁷ and d⁸ ions of Co, Ni and Cu too large."], "members": [{"member": "O_i, S = 1/2", "note": "never the lowest charge", "HSE06": 3.0, "DD-PBE0": 2.93, "r²SCAN": 3.13, "PBEsol": 2.67}, {"member": "v_Zn, S = 1/2", "note": "never the lowest charge", "HSE06": -14.3, "DD-PBE0": -13.7, "r²SCAN": -30.9, "PBEsol": -46.4}], "agreement": {"margin": 1.0, "all methods": {"on_each_member's_sign": {"agree": 2, "disagree": 0}, "on_each_pair's_order": {"agree": 1, "disagree": 0}}, "DD-PBE0 against HSE06": {"on_each_member's_sign": {"agree": 2, "disagree": 0}, "on_each_pair's_order": {"agree": 1, "disagree": 0}, "mean_difference": 0.265, "mean_absolute_difference_as_percent_of_the_mean_size": 3.9, "mean_absolute_difference_in_changes_between_members_as_percent_of_their_mean_size": 3.9}, "r²SCAN against HSE06": {"on_each_member's_sign": {"agree": 2, "disagree": 0}, "on_each_pair's_order": {"agree": 1, "disagree": 0}, "mean_difference": -8.23, "mean_absolute_difference_as_percent_of_the_mean_size": 96.7, "mean_absolute_difference_in_changes_between_members_as_percent_of_their_mean_size": 96.7}, "PBEsol against HSE06": {"on_each_member's_sign": {"agree": 2, "disagree": 0}, "on_each_pair's_order": {"agree": 1, "disagree": 0}, "mean_difference": -16.2, "mean_absolute_difference_as_percent_of_the_mean_size": 187.5, "mean_absolute_difference_in_changes_between_members_as_percent_of_their_mean_size": 183.6}}}, {"quantity": "the principal hyperfine coupling of ¹⁷O, for the shell and along the axis where it's largest in HSE06, in MHz", "methods_and_checks": ["These are calculated by DFT in VASP, in HSE06, a dielectric-dependent PBE0, r²SCAN and PBEsol, all at HSE06's static structure, with no spin–orbit coupling. Even in the hybrids, a small isotropic part can be off by tens of per cent or more for that reason, as each record's tests on radicals show. Each cell has one k-point. For the same spin density a coupling goes as 1/S. Against measured couplings, HSE06's median error in size was 7% for nuclei other than transition-metal guests' own, which passed our check, and 39% for those, which missed it: d³ and d⁵ ions were too small, and the d⁷ and d⁸ ions of Co, Ni and Cu too large."], "members": [{"member": "O_i, S = 1/2", "note": "never the lowest charge", "HSE06": -226.0, "DD-PBE0": -225.0, "r²SCAN": -247.0, "PBEsol": -186.0}, {"member": "v_Zn, S = 1/2", "note": "never the lowest charge", "HSE06": -302.0, "DD-PBE0": -302.0, "r²SCAN": -323.0, "PBEsol": -201.0}], "agreement": {"margin": 1.0, "all methods": {"on_each_member's_sign": {"agree": 2, "disagree": 0}, "on_each_pair's_order": {"agree": 1, "disagree": 0}}, "DD-PBE0 against HSE06": {"on_each_member's_sign": {"agree": 2, "disagree": 0}, "on_each_pair's_order": {"agree": 1, "disagree": 0}, "mean_difference": 0.5, "mean_absolute_difference_as_percent_of_the_mean_size": 0.2, "mean_absolute_difference_in_changes_between_members_as_percent_of_their_mean_size": 1.3}, "r²SCAN against HSE06": {"on_each_member's_sign": {"agree": 2, "disagree": 0}, "on_each_pair's_order": {"agree": 1, "disagree": 0}, "mean_difference": -21.0, "mean_absolute_difference_as_percent_of_the_mean_size": 8.0, "mean_absolute_difference_in_changes_between_members_as_percent_of_their_mean_size": 0.0}, "PBEsol against HSE06": {"on_each_member's_sign": {"agree": 2, "disagree": 0}, "on_each_pair's_order": {"agree": 1, "disagree": 0}, "mean_difference": 70.5, "mean_absolute_difference_as_percent_of_the_mean_size": 26.7, "mean_absolute_difference_in_changes_between_members_as_percent_of_their_mean_size": 80.3}}}, {"quantity": "the principal hyperfine coupling of ⁶⁷Zn, for the shell and along the axis where it's largest in HSE06, in MHz", "methods_and_checks": ["These are calculated by DFT in VASP, in HSE06, a dielectric-dependent PBE0, r²SCAN and PBEsol, all at HSE06's static structure, with no spin–orbit coupling. Even in the hybrids, a small isotropic part can be off by tens of per cent or more for that reason, as each record's tests on radicals show. Each cell has one k-point. For the same spin density a coupling goes as 1/S. Against measured couplings, HSE06's median error in size was 7% for nuclei other than transition-metal guests' own, which passed our check, and 39% for those, which missed it: d³ and d⁵ ions were too small, and the d⁷ and d⁸ ions of Co, Ni and Cu too large."], "members": [{"member": "O_i, S = 1/2", "note": "never the lowest charge", "HSE06": -12.0, "DD-PBE0": -12.0, "r²SCAN": -12.9, "PBEsol": -8.9}, {"member": "v_Zn, S = 1/2", "note": "never the lowest charge", "HSE06": -18.0, "DD-PBE0": -17.8, "r²SCAN": -19.4, "PBEsol": -18.1}], "agreement": {"margin": 1.0, "all methods": {"on_each_member's_sign": {"agree": 2, "disagree": 0}, "on_each_pair's_order": {"agree": 1, "disagree": 0}}, "DD-PBE0 against HSE06": {"on_each_member's_sign": {"agree": 2, "disagree": 0}, "on_each_pair's_order": {"agree": 1, "disagree": 0}, "mean_difference": 0.1, "mean_absolute_difference_as_percent_of_the_mean_size": 0.7, "mean_absolute_difference_in_changes_between_members_as_percent_of_their_mean_size": 3.3}, "r²SCAN against HSE06": {"on_each_member's_sign": {"agree": 2, "disagree": 0}, "on_each_pair's_order": {"agree": 1, "disagree": 0}, "mean_difference": -1.15, "mean_absolute_difference_as_percent_of_the_mean_size": 7.7, "mean_absolute_difference_in_changes_between_members_as_percent_of_their_mean_size": 8.3}, "PBEsol against HSE06": {"on_each_member's_sign": {"agree": 2, "disagree": 0}, "on_each_pair's_order": {"agree": 1, "disagree": 0}, "mean_difference": 1.5, "mean_absolute_difference_as_percent_of_the_mean_size": 10.7, "mean_absolute_difference_in_changes_between_members_as_percent_of_their_mean_size": 53.3}}}]}